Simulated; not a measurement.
{"material": "I-42d MgGeP₂(100) on P6₃mc InN(10-10)", "family": "junctions of semiconductors and insulators", "design": {"substrate": "InN", "film": "MgGeP2", "fit": 1}, "method": "One abrupt interface between two stoichiometric slabs in vacuum, at 0 K, with the film strained to the substrate. Indices are on the axes of each space group's standard setting. Each crystal was relaxed beforehand in r²SCAN+rVV10 in VASP. The learned potential PET-MAD ranked its faces and endings, and with D3 chose the arrangement, and but for magnetic metals and some other magnets set the film's thinning and inner displacements and each slab's far face, which DFT holds as they are. r²SCAN+rVV10 in our DFT code (PAW, 480 eV, dipole correction) relaxed up to 6 Å on each side of the interface, and the same atoms of each slab alone, for up to three pairs of endings. The values are those of the pair with the highest work of separation less the cost of its two cuts, which is the potential's less what the bare slabs gain in DFT. Band edges are those of the unstrained bulk crystals in HSE06, plus any spin–orbit shift from r²SCAN in VASP, lined up by the atoms' potentials in each slab's middle, and followed to the interface along any field there.", "check_against_measurements": {"summary": "The valence offsets were compared with published measurements on 103 pairs, whatever face was measured, and the conduction offsets on 40, many of them derived from measured gaps. They were 0.91 and 0.93 eV off (root mean square). Half of the valence offsets were within 0.38 eV, but 19 missed by over 1 eV, and the worst by 3.9 eV. Sorted afterwards, those with a face that is said to be made neutral by a partly filled plane, or with a warning of a field, did no better than predicting no change, and those with a gap of over 6 eV were about 1.2 eV off. The work and the dipole are unchecked. About a fifth of the library was added after this comparison: most of its magnets, ordered alloys and semimetals, every crystal of over 24 atoms, and those with Pr, Nd or a noble gas.", "properties": {"valence offset": {"bar": "missed, with a mean error in a change of 0.92 eV, against a bar of 0.35 and 1.76 for predicting no change", "least_change_taken_as_resolved": "0.95 eV"}, "conduction offset": {"bar": "missed, with a mean error in a change of 0.70 eV, against a bar of 0.35 and 1.42 for predicting no change", "least_change_taken_as_resolved": "0.95 eV"}}}, "warnings": ["Nothing tests how far the two crystals would react in time, or whether this interface could be grown. Other faces, endings or oxygen contents can give very different values."], "caution": "Some of these results are doubtful; see the notes after them.", "substrate": {"formula": "InN", "space_group": "P6_3mc", "lattice_lengths_A": [3.54, 3.54, 5.723], "face": "(10-10)", "cells_in_the_ending": 1, "outer_planes_before_relaxing": "InN, InN at 1.0 Å", "on_the_relaxed_bare_face": "each element's outermost atom lies at a depth of 0.0 Å for N and 0.3 Å for In", "hse06_gap_eV": 0.68, "r2scan_rvv10_gap_without_spin_orbit_coupling_eV": 0.04, "spin_orbit_coupling_included": true, "bare_ionisation_energy_eV": 5.9, "bare_electron_affinity_eV": 5.21}, "film": {"formula": "MgGeP2", "space_group": "I-42d", "lattice_lengths_A": [5.746, 5.746, 10.588], "face": "(100)", "cells_in_the_ending": 1, "outer_planes_before_relaxing": "P₂, Mg₂Ge₂ at 1.4 Å, P₃ at 2.8 Å (the cut goes through a plane of P₄, and leaves it partly filled, with P₂)", "on_the_relaxed_bare_face": "each element's outermost atom lies at a depth of 0.0 Å for P, 1.4 Å for Ge and 1.6 Å for Mg", "note": "The lattice lengths are the unstrained crystal's, and the bare levels the strained film's.", "hse06_gap_eV": 2.09, "r2scan_rvv10_gap_without_spin_orbit_coupling_eV": 1.67, "spin_orbit_coupling_included": true, "bare_ionisation_energy_eV": 5.73, "bare_electron_affinity_eV": 3.65}, "fit": "1 cell of MgGeP₂(100) on 3 of InN(10-10), with [010] along [0001], in 60.8 Å² and 152 atoms; the film is strained by +0.3% and −0.4% in the plane and +0.1% along its normal", "values": {"valence_offset_eV": 0.89, "conduction_offset_eV": 2.3, "work_of_separation_J_per_m2": 1.54, "shortest_distance_across_A": 1.72, "interface_dipole_eV": 0.73, "alignment": "a broken gap (type III), with the lower conduction edge in InN and the higher valence edge in MgGeP₂"}, "standard_errors": {"valence_offset_eV": 0.2, "conduction_offset_eV": 0.2, "interface_dipole_eV": 0.2}, "definitions": {"valence_offset_eV": "The film's valence edge less the substrate's.", "conduction_offset_eV": "The film's conduction edge less the substrate's.", "work_of_separation_J_per_m2": "The energy to part the interface into two relaxed slabs, with the film still strained.", "shortest_distance_across_A": "The shortest distance between an atom of the substrate and one of the film.", "interface_dipole_eV": "How far joining raises the film's levels against the substrate's, from where a common vacuum level puts them.", "standard_errors": "Rough allowances for tied endings, a field in a slab, charge in r²SCAN's bands or a semimetal's gap on the k-mesh. They aren't statistical, and leave out the method's own error."}, "search": ["the learned potential PET-MAD, with D3's dispersion, relaxed 32 placings of 2 pairs of endings, and has a work of separation of 1.50 J/m² for this one", "InN ends, before relaxing and in one cell of its face, in InN, InN at 1.0 Å", "MgGeP₂ ends, before relaxing and in one cell of its face, in P₂, Mg₂Ge₂ at 1.4 Å, P₃ at 2.8 Å (the cut goes through a plane of P₄, and leaves it partly filled, with P₂)"], "other_endings": ["in the same DFT with MgGeP₂ ending in P₂, Mg₂Ge₂ at 1.6 Å, P₃ at 3.0 Å (the cut goes through a plane of P₃, and leaves it partly filled, with P₂), which ranks 0.18 J/m² behind: valence offset +0.55 eV, conduction offset +1.95 eV, dipole +0.56 eV and work of separation 1.48 J/m², with a bare ionisation energy of 5.91 eV for MgGeP₂ and P–N nearest across (its joined cell's furthest atom, of P, moved 1.42 Å; less sure, for charge in r²SCAN's own bands, states deep in a bare slab's gap, a rearranged joined cell and a rearranged bare slab)"], "bonding": "shortest distance across 1.72 Å (P–N, the film's atom first); contacts within 1.17 times their covalent radii and 0.7 Å of both atoms' shortest: P–N 1.6 per nm² at 1.72 Å, Mg–N 3.3 per nm² at 2.04–2.14 Å, P–In 3.3 per nm² at 2.53–2.60 Å, Ge–In 1.6 per nm² at 2.97 Å", "structure": {"cell_A": [[0.0, 5.723, 0.0], [-10.621, 0.0, 0.0], [0.0, 0.0, 57.6]], "symbols": "In N In N In N In N In N In N In N In N In N In N In N In N In N In N In N In N In N In N In N In N In N In N In N In N In N In N In N In N In N In N In N In N In N In N In N In N In N In N In N In N In N In N In N In N In N In N In N In N P P Mg Mg Ge Ge P P P P Mg Mg Ge Ge P P P P Mg Mg Ge Ge P P P P Mg Mg Ge Ge P P P P Mg Mg Ge Ge P P P P Mg Mg Ge Ge P P P P Mg Mg Ge Ge P P", "substrate_atoms": 96, "positions_from_the_learned_potential_A": [[-5.31, 5.55, 7.22], [-5.31, 3.54, 6.93], [-7.08, 2.88, 7.86], [-7.08, 0.72, 7.95], [-3.54, 5.71, 10.05], [-3.54, 3.56, 9.98], [-5.31, 2.89, 11.0], [-5.31, 0.71, 11.01], [-5.31, 0.01, 13.05], [-5.31, 3.57, 13.05], [-7.08, 2.87, 14.08], [-7.08, 0.7, 14.08], [-3.54, 0.01, 16.12], [-3.54, 3.57, 16.12], [-5.31, 2.87, 17.14], [-5.31, 0.7, 17.14], [-5.31, 0.01, 19.19], [-5.31, 3.57, 19.19], [-7.08, 2.87, 20.21], [-7.08, 0.7, 20.21], [-3.54, 0.01, 22.25], [-3.54, 3.57, 22.25], [-5.31, 2.87, 23.28], [-5.31, 0.7, 23.28], [-5.31, 0.03, 25.33], [-5.24, 3.59, 25.31], [-7.06, 2.89, 26.19], [-7.08, 0.74, 26.39], [-3.6, 0.05, 28.48], [-3.46, 3.57, 28.51], [-5.37, 3.02, 29.28], [-5.29, 0.84, 29.6], [-1.77, 5.55, 7.22], [-1.77, 3.54, 6.93], [-3.54, 2.88, 7.86], [-3.54, 0.72, 7.95], [-0.0, 5.71, 10.05], [-0.0, 3.56, 9.98], [-1.77, 2.89, 11.0], [-1.77, 0.71, 11.01], [-1.77, 0.01, 13.05], [-1.77, 3.57, 13.05], [-3.54, 2.87, 14.08], [-3.54, 0.7, 14.08], [-0.0, 0.01, 16.12], [-0.0, 3.57, 16.12], [-1.77, 2.87, 17.14], [-1.77, 0.7, 17.14], [-1.77, 0.01, 19.19], [-1.77, 3.57, 19.19], [-3.54, 2.87, 20.21], [-3.54, 0.7, 20.21], [-0.0, 0.01, 22.25], [-0.0, 3.57, 22.25], [-1.77, 2.87, 23.28], [-1.77, 0.7, 23.28], [-1.81, 0.01, 25.31], [-1.77, 3.56, 25.34], [-3.52, 2.88, 26.39], [-3.55, 0.7, 26.41], [-0.09, 5.65, 28.27], [-10.59, 3.5, 28.39], [-1.67, 2.7, 29.52], [-1.78, 0.57, 29.44], [-8.85, 5.55, 7.22], [-8.85, 3.54, 6.93], [-0.0, 2.88, 7.86], [-0.0, 0.72, 7.95], [-7.08, 5.71, 10.05], [-7.08, 3.56, 9.98], [-8.85, 2.89, 11.0], [-8.85, 0.71, 11.01], [-8.85, 0.01, 13.05], [-8.85, 3.57, 13.05], [-10.62, 2.87, 14.08], [-10.62, 0.7, 14.08], [-7.08, 0.01, 16.12], [-7.08, 3.57, 16.12], [-8.85, 2.87, 17.14], [-8.85, 0.7, 17.14], [-8.85, 0.01, 19.19], [-8.85, 3.57, 19.19], [-10.62, 2.87, 20.21], [-10.62, 0.7, 20.21], [-7.08, 0.01, 22.25], [-7.08, 3.57, 22.25], [-8.85, 2.87, 23.28], [-8.85, 0.7, 23.28], [-8.83, 0.02, 25.31], [-8.87, 3.58, 25.29], [-10.61, 2.85, 26.31], [-0.01, 0.69, 26.29], [-7.01, 0.09, 28.48], [-7.07, 3.69, 28.14], [-8.73, 2.95, 29.31], [-8.97, 0.7, 29.41], [-7.67, 0.84, 50.67], [-9.1, 2.5, 50.48], [-2.01, 5.21, 48.82], [-5.88, 1.56, 49.04], [-8.3, 4.69, 49.17], [-0.21, 1.41, 49.23], [-9.52, 0.24, 47.67], [-1.38, 3.0, 47.87], [-6.68, 3.57, 47.86], [-4.06, 0.44, 47.66], [-8.07, 1.89, 46.36], [-0.23, 4.55, 46.2], [-2.76, 1.9, 46.35], [-5.4, 4.72, 46.33], [-4.08, 3.29, 45.06], [-6.74, 0.26, 44.89], [-1.42, 0.6, 44.89], [-9.39, 3.29, 44.71], [-2.76, 4.72, 43.45], [-5.41, 1.86, 43.45], [-8.07, 4.72, 43.45], [-0.1, 1.86, 43.45], [-9.4, 0.43, 42.19], [-1.43, 3.12, 42.01], [-6.73, 3.47, 42.01], [-4.08, 0.43, 41.84], [-8.07, 1.86, 40.58], [-0.1, 4.72, 40.58], [-2.76, 1.86, 40.57], [-5.41, 4.72, 40.57], [-4.08, 3.29, 39.31], [-6.74, 0.26, 39.14], [-1.42, 0.6, 39.14], [-9.39, 3.29, 38.96], [-2.76, 4.72, 37.7], [-5.41, 1.86, 37.7], [-8.07, 4.72, 37.7], [-0.1, 1.86, 37.7], [-9.4, 0.43, 36.44], [-1.43, 3.12, 36.26], [-6.73, 3.47, 36.26], [-4.04, 0.41, 36.06], [-8.08, 1.91, 34.86], [-0.35, 4.93, 34.92], [-2.84, 1.96, 34.77], [-5.3, 4.62, 34.79], [-4.0, 3.3, 33.31], [-6.58, 0.35, 33.55], [-1.46, 0.8, 33.29], [-9.52, 3.49, 33.53], [-1.44, 5.28, 31.17], [-5.32, 1.33, 31.68], [-8.06, 4.84, 32.35], [-0.14, 2.27, 32.03], [-9.56, 0.34, 30.96], [-7.09, 3.15, 31.22]], "relaxed_positions_A": [[-5.31, 5.55, 7.22], [-5.31, 3.54, 6.93], [-7.08, 2.88, 7.86], [-7.08, 0.72, 7.95], [-3.54, 5.71, 10.05], [-3.54, 3.56, 9.98], [-5.31, 2.89, 11.0], [-5.31, 0.71, 11.01], [-5.31, 0.01, 13.05], [-5.31, 3.57, 13.05], [-7.08, 2.87, 14.08], [-7.08, 0.7, 14.08], [-3.54, 0.01, 16.12], [-3.54, 3.57, 16.12], [-5.31, 2.87, 17.14], [-5.31, 0.7, 17.14], [-5.31, 0.01, 19.19], [-5.31, 3.57, 19.19], [-7.08, 2.87, 20.21], [-7.08, 0.7, 20.21], [-3.54, 0.01, 22.25], [-3.54, 3.57, 22.25], [-5.31, 2.87, 23.28], [-5.31, 0.7, 23.28], [-5.31, 0.03, 25.34], [-5.24, 3.59, 25.3], [-7.06, 2.9, 26.21], [-7.08, 0.74, 26.39], [-3.6, 0.04, 28.49], [-3.45, 3.56, 28.51], [-5.37, 3.03, 29.31], [-5.29, 0.84, 29.6], [-1.77, 5.55, 7.22], [-1.77, 3.54, 6.93], [-3.54, 2.88, 7.86], [-3.54, 0.72, 7.95], [-0.0, 5.71, 10.05], [-0.0, 3.56, 9.98], [-1.77, 2.89, 11.0], [-1.77, 0.71, 11.01], [-1.77, 0.01, 13.05], [-1.77, 3.57, 13.05], [-3.54, 2.87, 14.08], [-3.54, 0.7, 14.08], [0.0, 0.01, 16.12], [0.0, 3.57, 16.12], [-1.77, 2.87, 17.14], [-1.77, 0.7, 17.14], [-1.77, 0.01, 19.19], [-1.77, 3.57, 19.19], [-3.54, 2.87, 20.21], [-3.54, 0.7, 20.21], [0.0, 0.01, 22.25], [0.0, 3.57, 22.25], [-1.77, 2.87, 23.28], [-1.77, 0.7, 23.28], [-1.81, 0.01, 25.31], [-1.77, 3.56, 25.34], [-3.52, 2.88, 26.41], [-3.55, 0.7, 26.4], [-0.08, 5.65, 28.27], [-10.58, 3.5, 28.39], [-1.67, 2.7, 29.53], [-1.78, 0.57, 29.43], [-8.85, 5.55, 7.22], [-8.85, 3.54, 6.93], [0.0, 2.88, 7.86], [-0.0, 0.72, 7.95], [-7.08, 5.71, 10.05], [-7.08, 3.56, 9.98], [-8.85, 2.89, 11.0], [-8.85, 0.71, 11.01], [-8.85, 0.01, 13.05], [-8.85, 3.57, 13.05], [-10.62, 2.87, 14.08], [-10.62, 0.7, 14.08], [-7.08, 0.01, 16.12], [-7.08, 3.57, 16.12], [-8.85, 2.87, 17.14], [-8.85, 0.7, 17.14], [-8.85, 0.01, 19.19], [-8.85, 3.57, 19.19], [-10.62, 2.87, 20.21], [-10.62, 0.7, 20.21], [-7.08, 0.01, 22.25], [-7.08, 3.57, 22.25], [-8.85, 2.87, 23.28], [-8.85, 0.7, 23.28], [-8.83, 0.02, 25.32], [-8.87, 3.58, 25.28], [-10.61, 2.85, 26.32], [-0.01, 0.69, 26.29], [-7.01, 0.09, 28.49], [-7.06, 3.7, 28.14], [-8.73, 2.95, 29.32], [-8.96, 0.71, 29.39], [-7.69, 0.83, 50.66], [-9.12, 2.5, 50.48], [-2.03, 5.21, 48.81], [-5.9, 1.55, 49.04], [-8.32, 4.69, 49.16], [-0.22, 1.41, 49.22], [-9.54, 0.24, 47.67], [-1.39, 3.0, 47.87], [-6.7, 3.57, 47.86], [-4.08, 0.43, 47.65], [-8.09, 1.88, 46.36], [-0.24, 4.55, 46.2], [-2.77, 1.9, 46.35], [-5.41, 4.72, 46.32], [-4.1, 3.29, 45.06], [-6.76, 0.25, 44.88], [-1.44, 0.6, 44.89], [-9.41, 3.29, 44.71], [-2.77, 4.72, 43.45], [-5.43, 1.86, 43.45], [-8.08, 4.72, 43.45], [-0.12, 1.86, 43.44], [-9.41, 0.43, 42.18], [-1.45, 3.12, 42.01], [-6.75, 3.46, 42.01], [-4.1, 0.43, 41.83], [-8.08, 1.86, 40.57], [-0.12, 4.72, 40.57], [-2.77, 1.86, 40.57], [-5.43, 4.72, 40.57], [-4.1, 3.29, 39.31], [-6.76, 0.25, 39.13], [-1.44, 0.6, 39.14], [-9.41, 3.29, 38.96], [-2.77, 4.72, 37.7], [-5.43, 1.86, 37.7], [-8.08, 4.72, 37.7], [-0.12, 1.86, 37.69], [-9.41, 0.43, 36.43], [-1.45, 3.12, 36.26], [-6.75, 3.46, 36.26], [-4.05, 0.41, 36.05], [-8.11, 1.92, 34.86], [-0.39, 4.94, 34.92], [-2.86, 1.96, 34.75], [-5.33, 4.63, 34.79], [-4.03, 3.32, 33.31], [-6.6, 0.38, 33.56], [-1.47, 0.81, 33.29], [-9.54, 3.52, 33.53], [-1.45, 5.27, 31.17], [-5.27, 1.3, 31.68], [-8.06, 4.85, 32.36], [-0.12, 2.26, 32.03], [-9.56, 0.32, 30.96], [-7.1, 3.12, 31.25]], "largest_force_eV_per_A": 0.03}, "notes_on_the_results": {"known_limit": "Our DFT code often warns that a k-mesh, which is shifted off Γ, lacks the crystal's symmetry. For 107 bulk crystals with that warning, the HSE06 gaps were within 0.1 eV of VASP's. Its effect on the slabs is untested. ", "warnings": ["r²SCAN all but closes InN's gap, so its edges are less sure.", "MgGeP₂'s bare levels, and so the dipole, are those of its partly filled plane, and may be far from a real surface's. So may the line-up, where the crystals hardly bond.", "In r²SCAN's narrower gaps the two crystals' bands overlap, so charge that passes between them may make the offsets too small.", "The joined cell has rearranged, moving an atom of Mg in MgGeP₂ by 1.6 Å, and another search could end elsewhere."]}, "run_times": ["structure search with the learned potential PET-MAD and D3 (152 atoms): 280 s on 16 vCPUs (AMD EPYC).", "r²SCAN+rVV10 potentials and edges of a bulk crystal in our DFT code, 2 runs (4 to 8 atoms): 4 to 5 s each on 16 vCPUs (AMD EPYC).", "HSE06 band edges of a bulk crystal in our DFT code, 2 runs (4 to 8 atoms): 6 to 10 s each on 16 vCPUs (AMD EPYC).", "r²SCAN+rVV10 relaxation of a slab in our DFT code, 5 runs (56 to 152 atoms): 43 to 439 s each on 16 vCPUs (AMD EPYC, Intel Xeon).", "r²SCAN+rVV10 single point of a slab in our DFT code, 5 runs (56 to 152 atoms): 17 to 385 s each on 16 vCPUs (AMD EPYC, Intel Xeon)."]}